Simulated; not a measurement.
{"series": "Ordered monolayers: R–NH₂ → RNH₂*; bare monoclinic ZrO₂(001); 2.48 molecules per nm²", "what_changes": "the tail", "about": "These values are gathered from the members' own records, and the series may have further members that aren't given here. A pair of members is compared in the methods that have both. The methods disagree on it if two put it in opposite orders, each by more than any stated margin, and it's otherwise too close to tell if one is within that margin. Signs are counted likewise. A percentage is null where the mean size is within the margin. Agreement between methods doesn't show that they're right.", "quantities": [{"quantity": "the energy of the equation, per molecule, in eV", "methods_and_checks": ["Plane-wave PAW DFT in VASP 6.6.1, at 0 K with no vibrations. rev-vdW-DF2 relaxed the structures, and r²SCAN+rVV10, optB88-vdW and BEEF-vdW are single points on those. These calculations missed our marks against measured monolayers, as their changes of work function are off by 69 to 87%, mostly too negative, and their energies are unchecked. A second, harder search of 55 random layers found a packing over 0.1 eV lower for 3 of them, by up to 0.3 eV (16%). It moved their changes of work function, which depend strongly on the packing, by about 0.14 eV (12%) on average, and by up to 1.6 eV."], "members": [{"member": "R = butyl", "note": "One of the face's O has moved by 1.7 Å under the layer, and the values include that change of the face.", "rev-vdW-DF2": -1.81, "r²SCAN+rVV10": -1.9, "optB88-vdW": -2.03, "BEEF-vdW": -1.43}, {"member": "R = phenyl", "note": "One of the face's O has moved by 1.7 Å under the layer, and the values include that change of the face.", "rev-vdW-DF2": -1.57, "r²SCAN+rVV10": -1.67, "optB88-vdW": -1.78, "BEEF-vdW": -1.22}, {"member": "R = octyl", "note": "One of the face's O has moved by 1.7 Å under the layer, and the values include that change of the face.", "rev-vdW-DF2": -2.07, "r²SCAN+rVV10": -2.15, "optB88-vdW": -2.41, "BEEF-vdW": -1.69}, {"member": "R = 1H,1H,2H,2H-perfluorodecyl", "note": "One of the face's O has moved by 1.7 Å under the layer, and the values include that change of the face.", "rev-vdW-DF2": -2.05, "r²SCAN+rVV10": -2.3, "optB88-vdW": -2.58, "BEEF-vdW": -1.95}, {"member": "R = dodecyl", "note": "One of the face's O has moved by 1.7 Å under the layer, and the values include that change of the face.", "rev-vdW-DF2": -2.36, "r²SCAN+rVV10": -2.46, "optB88-vdW": -2.82, "BEEF-vdW": -1.91}, {"member": "R = octadecyl", "note": "One of the face's O has moved by 1.7 Å under the layer, and the values include that change of the face.", "rev-vdW-DF2": -2.78, "r²SCAN+rVV10": -2.86, "optB88-vdW": -3.44, "BEEF-vdW": -2.32}], "agreement": {"margin": 0.1, "all methods": {"on_each_member's_sign": {"agree": 6, "disagree": 0}, "on_each_pair's_order": {"agree": 13, "disagree": 0, "too_close_to_tell": 2}}, "r²SCAN+rVV10 against rev-vdW-DF2": {"on_each_member's_sign": {"agree": 6, "disagree": 0}, "on_each_pair's_order": {"agree": 14, "disagree": 0, "too_close_to_tell": 1}, "mean_difference": -0.117, "mean_absolute_difference_as_percent_of_the_mean_size": 5.5, "mean_absolute_difference_in_changes_between_members_as_percent_of_their_mean_size": 11.9}, "optB88-vdW against rev-vdW-DF2": {"on_each_member's_sign": {"agree": 6, "disagree": 0}, "on_each_pair's_order": {"agree": 14, "disagree": 0, "too_close_to_tell": 1}, "mean_difference": -0.403, "mean_absolute_difference_as_percent_of_the_mean_size": 19.1, "mean_absolute_difference_in_changes_between_members_as_percent_of_their_mean_size": 42.7}, "BEEF-vdW against rev-vdW-DF2": {"on_each_member's_sign": {"agree": 6, "disagree": 0}, "on_each_pair's_order": {"agree": 13, "disagree": 0, "too_close_to_tell": 2}, "mean_difference": 0.353, "mean_absolute_difference_as_percent_of_the_mean_size": 16.8, "mean_absolute_difference_in_changes_between_members_as_percent_of_their_mean_size": 27.2}}}, {"quantity": "the change of work function, in eV", "methods_and_checks": ["Plane-wave PAW DFT in VASP 6.6.1, at 0 K with no vibrations. rev-vdW-DF2 relaxed the structures, and r²SCAN+rVV10, optB88-vdW and BEEF-vdW are single points on those. These calculations missed our marks against measured monolayers, as their changes of work function are off by 69 to 87%, mostly too negative, and their energies are unchecked. A second, harder search of 55 random layers found a packing over 0.1 eV lower for 3 of them, by up to 0.3 eV (16%). It moved their changes of work function, which depend strongly on the packing, by about 0.14 eV (12%) on average, and by up to 1.6 eV."], "members": [{"member": "R = butyl", "note": "One of the face's O has moved by 1.7 Å under the layer, and the values include that change of the face.", "rev-vdW-DF2": -1.85, "r²SCAN+rVV10": -1.88, "optB88-vdW": -1.86, "BEEF-vdW": -1.85}, {"member": "R = phenyl", "note": "One of the face's O has moved by 1.7 Å under the layer, and the values include that change of the face.", "rev-vdW-DF2": -1.63, "r²SCAN+rVV10": -1.65, "optB88-vdW": -1.64, "BEEF-vdW": -1.62}, {"member": "R = octyl", "note": "One of the face's O has moved by 1.7 Å under the layer, and the values include that change of the face.", "rev-vdW-DF2": -1.93, "r²SCAN+rVV10": -1.96, "optB88-vdW": -1.94, "BEEF-vdW": -1.93}, {"member": "R = 1H,1H,2H,2H-perfluorodecyl", "note": "One of the face's O has moved by 1.7 Å under the layer, and the values include that change of the face.", "rev-vdW-DF2": -1.13, "r²SCAN+rVV10": -1.15, "optB88-vdW": -1.13, "BEEF-vdW": -1.12}, {"member": "R = dodecyl", "note": "One of the face's O has moved by 1.7 Å under the layer, and the values include that change of the face.", "rev-vdW-DF2": -1.8, "r²SCAN+rVV10": -1.83, "optB88-vdW": -1.81, "BEEF-vdW": -1.8}, {"member": "R = octadecyl", "note": "One of the face's O has moved by 1.7 Å under the layer, and the values include that change of the face.", "rev-vdW-DF2": -1.87, "r²SCAN+rVV10": -1.91, "optB88-vdW": -1.88, "BEEF-vdW": -1.87}], "agreement": {"margin": 0.3, "all methods": {"on_each_member's_sign": {"agree": 6, "disagree": 0}, "on_each_pair's_order": {"agree": 5, "disagree": 0, "too_close_to_tell": 10}}, "r²SCAN+rVV10 against rev-vdW-DF2": {"on_each_member's_sign": {"agree": 6, "disagree": 0}, "on_each_pair's_order": {"agree": 5, "disagree": 0, "too_close_to_tell": 10}, "mean_difference": -0.0283, "mean_absolute_difference_as_percent_of_the_mean_size": 1.7, "mean_absolute_difference_in_changes_between_members_as_percent_of_their_mean_size": 2.7}, "optB88-vdW against rev-vdW-DF2": {"on_each_member's_sign": {"agree": 6, "disagree": 0}, "on_each_pair's_order": {"agree": 5, "disagree": 0, "too_close_to_tell": 10}, "mean_difference": -0.00833, "mean_absolute_difference_as_percent_of_the_mean_size": 0.5, "mean_absolute_difference_in_changes_between_members_as_percent_of_their_mean_size": 1.0}, "BEEF-vdW against rev-vdW-DF2": {"on_each_member's_sign": {"agree": 6, "disagree": 0}, "on_each_pair's_order": {"agree": 5, "disagree": 0, "too_close_to_tell": 10}, "mean_difference": 0.00333, "mean_absolute_difference_as_percent_of_the_mean_size": 0.2, "mean_absolute_difference_in_changes_between_members_as_percent_of_their_mean_size": 1.7}}}]}